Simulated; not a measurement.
{"material": "amorphous Si₆₄Al₃₁Y₅ oxynitride with 17% N", "family": "silicate, aluminate and oxynitride glasses", "design": {"Al": 31, "Mg": 0, "Sr": 0, "La": 0, "Y": 5, "Sc": 0, "Ta": 0, "Ti": 0, "nitrogen": 17}, "nominal_atomic_percent": {"Si": 23.9, "Al": 11.58, "Y": 1.87, "O": 52.0, "N": 10.65}, "method": "One small cell of this glass, which a learned potential quenched from the melt. r²SCAN in the DFT code relaxed the atoms without spin, in a cell whose volume the potential had set, and HSE06 was run on the result. A gap lies between a cell's highest filled and lowest empty levels at Γ, so tail and defect states count. The formation energy is from the elements' crystals and O₂ and N₂ molecules, with no correction. The quench is many orders of magnitude faster than any real melt's, and the glass has no hydrogen or pores, so a deposited film may be denser or lighter. This composition may crystallise, unmix or lose nitrogen when it is really melted.", "check_against_measurements": "None of these values has been checked against measurements.", "atoms_in_the_cell": {"Al": 9, "N": 8, "O": 41, "Si": 19, "Y": 1}, "shows_crystalline_order": false, "formation_energy_ev_per_atom": -2.663, "r2scan_gap_ev": 3.789, "hse06_gap_ev": 4.707, "relaxation": {"converged": true, "steps": 6, "energy_change_ev": -0.108, "largest_force_left_ev_per_angstrom": 0.058}, "structure_from_the_learned_potential": {"cubic_cell_side_angstrom": 10.052, "positions_angstrom": {"Al": [[6.35, 3.747, 0.459], [2.947, 2.538, 4.966], [2.811, 4.228, 0.628], [1.262, 4.974, 7.832], [1.684, 1.717, 2.059], [9.873, 7.283, 7.767], [8.222, 4.99, 2.66], [6.023, 3.067, 3.713], [8.133, 3.69, 8.309]], "N": [[4.759, 1.155, 7.257], [7.183, 2.848, 6.955], [4.762, 3.032, 5.14], [9.309, 0.302, 9.332], [1.945, 9.936, 2.561], [8.713, 6.037, 1.115], [8.353, 7.645, 8.894], [1.48, 5.121, 1.434]], "O": [[9.725, 4.315, 3.219], [2.75, 2.506, 0.844], [0.473, 6.043, 9.057], [7.142, 5.002, 9.261], [7.647, 0.613, 5.306], [1.586, 6.271, 6.704], [0.998, 8.596, 8.098], [7.663, 5.763, 4.079], [1.882, 5.595, 4.138], [7.699, 0.853, 1.423], [8.969, 9.181, 6.943], [9.069, 6.357, 6.445], [3.906, 6.506, 5.493], [6.694, 4.076, 2.161], [2.018, 9.968, 10.03], [3.5, 8.002, 1.019], [2.057, 8.195, 4.796], [5.17, 8.499, 6.642], [6.464, 6.279, 6.292], [4.544, 9.222, 9.039], [1.961, 3.292, 6.364], [5.458, 9.624, 1.325], [6.095, 7.249, 0.306], [7.845, 8.132, 4.879], [4.857, 3.602, 7.915], [5.523, 1.661, 2.838], [2.025, 3.068, 3.357], [4.518, 6.311, 8.034], [1.384, 1.329, 8.019], [9.996, 3.676, 7.894], [8.131, 2.813, 9.864], [9.644, 2.018, 5.973], [4.599, 4.627, 0.22], [0.117, 1.877, 1.322], [6.844, 9.912, 8.301], [2.298, 0.891, 4.987], [0.894, 7.759, 1.055], [5.606, 2.069, 0.279], [2.648, 4.516, 8.852], [10.023, 9.655, 4.515], [7.654, 2.975, 4.307]], "Si": [[5.023, 6.894, 6.569], [0.861, 9.995, 8.833], [4.271, 4.871, 8.657], [8.874, 1.481, 0.49], [6.089, 1.038, 1.5], [0.725, 2.462, 6.998], [5.371, 9.726, 7.651], [4.956, 8.421, 0.391], [8.286, 9.261, 8.468], [1.223, 4.565, 3.061], [0.339, 6.236, 0.692], [1.605, 9.679, 4.243], [8.663, 9.42, 5.346], [7.827, 6.579, 5.421], [5.439, 2.615, 6.677], [2.298, 6.664, 5.28], [7.59, 6.561, 9.942], [2.088, 8.842, 1.26], [8.034, 2.177, 5.628]], "Y": [[3.677, 1.442, 9.205]]}}, "structure_relaxed_by_dft": {"cubic_cell_side_angstrom": 10.052, "positions_angstrom": {"Al": [[6.366, 3.736, 0.459], [2.969, 2.527, 4.96], [2.799, 4.251, 0.613], [1.258, 4.985, 7.822], [1.673, 1.723, 2.023], [9.853, 7.29, 7.755], [8.228, 4.984, 2.674], [6.039, 3.059, 3.709], [8.127, 3.692, 8.291]], "N": [[4.778, 1.172, 7.267], [7.187, 2.856, 6.934], [4.779, 3.036, 5.132], [9.303, 0.302, 9.329], [1.916, 9.95, 2.563], [8.711, 6.037, 1.133], [8.335, 7.639, 8.9], [1.481, 5.135, 1.448]], "O": [[9.733, 4.311, 3.23], [2.759, 2.53, 0.828], [0.449, 6.038, 9.054], [7.133, 5.012, 9.265], [7.631, 0.585, 5.37], [1.576, 6.279, 6.692], [1.005, 8.574, 8.143], [7.648, 5.724, 4.101], [1.877, 5.589, 4.146], [7.704, 0.89, 1.443], [8.991, 9.125, 6.958], [9.043, 6.315, 6.48], [3.907, 6.504, 5.488], [6.704, 4.066, 2.161], [2.003, 9.994, 10.037], [3.491, 8.033, 1.004], [2.048, 8.188, 4.777], [5.201, 8.509, 6.621], [6.453, 6.253, 6.293], [4.55, 9.238, 9.026], [1.969, 3.283, 6.359], [5.457, 9.645, 1.309], [6.09, 7.26, 0.318], [7.862, 8.099, 4.898], [4.838, 3.615, 7.908], [5.496, 1.659, 2.85], [2.041, 3.072, 3.34], [4.527, 6.334, 8.032], [1.388, 1.297, 7.987], [10.018, 3.662, 7.888], [8.109, 2.819, 9.848], [9.646, 2.005, 5.971], [4.608, 4.627, 0.214], [0.113, 1.911, 1.286], [6.852, 9.923, 8.289], [2.288, 0.891, 5.003], [0.886, 7.766, 1.047], [5.61, 2.073, 0.293], [2.658, 4.575, 8.852], [10.023, 9.657, 4.548], [7.667, 2.908, 4.284]], "Si": [[5.033, 6.906, 6.56], [0.85, 9.99, 8.831], [4.287, 4.896, 8.66], [8.862, 1.49, 0.477], [6.095, 1.051, 1.525], [0.734, 2.446, 6.981], [5.388, 9.736, 7.635], [4.954, 8.432, 0.392], [8.277, 9.248, 8.462], [1.222, 4.561, 3.068], [0.336, 6.237, 0.698], [1.594, 9.683, 4.25], [8.66, 9.397, 5.369], [7.822, 6.551, 5.429], [5.443, 2.641, 6.669], [2.303, 6.668, 5.272], [7.591, 6.573, 9.962], [2.07, 8.856, 1.259], [8.039, 2.149, 5.622]], "Y": [[3.705, 1.412, 9.213]]}}, "run_times": ["a learned potential's quench at 7 K/ps in LAMMPS, 4 melts to a run, 4 runs (399 atoms): 4,150 to 4,277 s each on 4 vCPUs (AMD EPYC).", "a learned potential's quench of 6 small cells in LAMMPS (78 atoms): 184 s on 4 vCPUs (AMD EPYC).", "r²SCAN relaxation, 6 runs (78 to 80 atoms): 23 to 63 s each on 16 vCPUs (Intel Xeon).", "r²SCAN single point, 6 runs (78 to 80 atoms): 7 to 18 s each on 16 vCPUs (Intel Xeon).", "HSE06 single point, 6 runs (78 to 80 atoms): 19 to 29 s each on 16 vCPUs (Intel Xeon)."]}